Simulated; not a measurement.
{"series": "Adsorption of the compounds MF3 on Si(110), with one H on each top Si atom", "what_changes": "the central atom M", "about": "These values are gathered from the members' own records, and the series may have further members that aren't given here. A pair of members is compared in the methods that have both. The methods disagree on it if two put it in opposite orders, each by more than any stated margin, and it's otherwise too close to tell if one is within that margin. Signs are counted likewise. A percentage is null where the mean size is within the margin. Agreement between methods doesn't show that they're right.", "quantities": [{"quantity": "adsorption energy, in eV", "methods_and_checks": ["Plane-wave PAW DFT, with one adsorbate in a periodic slab's cell. A learned potential proposed the poses, r²SCAN+rVV10 relaxed the best, and the other functionals took its lowest structure, which they relaxed again on metals and left as it was elsewhere, so another form may be lower in them. Each value is for the lowest structure found in which the adsorbate stays whole, counted from the clean slab and the free adsorbate, and is negative for binding. A member that reacted in every start, or in effect in its lowest structure, is missing. Reactions weren't searched for and no barrier was calculated, so a member with no remark on a lower product may be only metastable too. Members can also differ in their cell, as each one's coverage shows, and unlike surfaces in their slab's thickness and in how fully they're ended."], "members": [{"member": "BF3", "note": "0.8 per nm²; no bond to the surface; its class is unchecked against measurements", "r²SCAN+rVV10": -0.2, "rev-vdW-DF2": -0.16, "RPBE-D3": -0.13, "HSE06-D3": -0.17, "ωB97M-V": -0.19}, {"member": "NF3", "note": "0.8 per nm²; no bond to the surface; the search also met a lower product of a reaction, at -3.30 eV in r²SCAN+rVV10; its class is unchecked against measurements", "r²SCAN+rVV10": -0.15, "rev-vdW-DF2": -0.13, "RPBE-D3": -0.08, "HSE06-D3": -0.11, "ωB97M-V": -0.16}, {"member": "ClF3", "note": "0.8 per nm²; Cl partly bonded to the surface's H at 2.01 Å; the search also met a lower product of a reaction, at -10.94 eV in r²SCAN+rVV10; its class is unchecked against measurements", "r²SCAN+rVV10": -0.36, "rev-vdW-DF2": -0.41, "RPBE-D3": -0.33, "HSE06-D3": -0.21, "ωB97M-V": -0.07}], "agreement": {"margin": 0.05, "all methods": {"on_each_member's_sign": {"agree": 3, "disagree": 0}, "on_each_pair's_order": {"agree": 0, "disagree": 2, "too_close_to_tell": 1}}, "rev-vdW-DF2 against r²SCAN+rVV10": {"on_each_member's_sign": {"agree": 3, "disagree": 0}, "on_each_pair's_order": {"agree": 2, "disagree": 0, "too_close_to_tell": 1}, "mean_difference": 0.00333, "mean_absolute_difference_as_percent_of_the_mean_size": 15.5, "mean_absolute_difference_in_changes_between_members_as_percent_of_their_mean_size": 42.9}, "RPBE-D3 against r²SCAN+rVV10": {"on_each_member's_sign": {"agree": 3, "disagree": 0}, "on_each_pair's_order": {"agree": 2, "disagree": 0, "too_close_to_tell": 1}, "mean_difference": 0.0567, "mean_absolute_difference_as_percent_of_the_mean_size": 23.9, "mean_absolute_difference_in_changes_between_members_as_percent_of_their_mean_size": 19.0}, "HSE06-D3 against r²SCAN+rVV10": {"on_each_member's_sign": {"agree": 3, "disagree": 0}, "on_each_pair's_order": {"agree": 1, "disagree": 0, "too_close_to_tell": 2}, "mean_difference": 0.0733, "mean_absolute_difference_as_percent_of_the_mean_size": 31.0, "mean_absolute_difference_in_changes_between_members_as_percent_of_their_mean_size": 57.1}, "ωB97M-V against r²SCAN+rVV10": {"on_each_member's_sign": {"agree": 3, "disagree": 0}, "on_each_pair's_order": {"agree": 0, "disagree": 2, "too_close_to_tell": 1}, "mean_difference": 0.0967, "mean_absolute_difference_as_percent_of_the_mean_size": 43.7, "mean_absolute_difference_in_changes_between_members_as_percent_of_their_mean_size": 142.9}}}]}